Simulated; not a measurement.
{"formula": "YPt3Sn", "space_group": "I4mm", "property": "orbital make-up of the electronic states", "method": {"name": "r²SCAN, with Löwdin's projections of the states", "program": "our DFT code", "known_error": "In our tests on 61 crystals, our DFT code and VASP agreed within 0.05 eV on a centre and 1 point on a share nine times in ten, but another choice of orbitals often changes a share by 10 to 60% of itself, and typically moves a centre by 0.1 eV, or by 0.3 for an early metal's d and 0.7 for a metal's p."}, "notes": ["Our DFT code projects the states on free atoms' orbitals, made orthogonal by Löwdin's method, and our own script averages over energy, so counts and shares are approximate.", "A shell's centre is the mean energy of the middle 80% of its filled states, over all its element's atoms, and its marks are the means around their 10% and 90% points. Its count includes its share of the bonds, so a formally empty shell has one too.", "Energies are from the Fermi level, and states are counted down to −12 eV, or −17 for Y 4d, Sn 5s and Sn 5p. A shell may have gaps between its marks, so its centre is a mean and needn't be a level. Weight in a distant band can pull a mark far out, and the centre too.", "Densities of states are of both spins, and are converged to about 5%, except beside narrow peaks and in dips. Those at the Fermi level are averaged over about 0.1 eV, so beside a steep edge they take in its tail.", "The rest of the states lies in shells that aren't named, such as most elements' outer s, or in no orbital, as between the atoms. Most metals' empty p shells aren't projected on, so their neighbours' counts and shares take in part of that weight.", "The d shell of Y is wide enough to take in part of the neighbours' states, so its weight in the filled states and at the Fermi level can be too high.", "These states are calculated without spin–orbit coupling, which would split Pt 5d and Sn 5p."], "caution": "The crystal's structure or ground state is in some doubt; see the notes after the results.", "values": {"filled_shells": {"Y 4d": {"electrons_per_atom": 1.9, "centre_eV": -3.18, "lower_mark_eV": -6.2, "upper_mark_eV": -0.5}, "Pt 5d": {"electrons_per_atom": 9.0, "centre_eV": -3.48, "lower_mark_eV": -5.4, "upper_mark_eV": -1.5}, "Sn 5s": {"electrons_per_atom": 1.4, "centre_eV": -8.2, "lower_mark_eV": -9.8, "upper_mark_eV": -2.5}, "Sn 5p": {"electrons_per_atom": 2.7, "centre_eV": -3.79, "lower_mark_eV": -6.3, "upper_mark_eV": -0.7}}, "states_at_the_fermi_level_per_eV_per_atom": 0.47, "mean_states_per_eV_per_atom_in_ranges_from_the_fermi_level": {"−1.5 to 0 eV": 0.53, "−0.3 to 0 eV": 0.56, "0 to 0.3 eV": 0.38, "0 to 1.5 eV": 0.45}, "shares_at_the_fermi_level_percent": {"Pt 5d": 38, "Y 4d": 20, "Sn 5p": 20, "Sn 5s": 2, "the rest": 20}, "states_at_the_fermi_level_per_eV_per_atom_of_its_element": {"Y 4d": 0.47, "Pt 5d": 0.3, "Sn 5s": 0.058, "Sn 5p": 0.46}}, "structure": {"cell": {"a": 4.065, "c": 12.218}, "sites": [["Y", "2a", 0, 0, 0], ["Pt", "2a", 0, 0, 0.455], ["Pt", "4b", 0, 0.5, 0.3034], ["Sn", "2a", 0, 0, 0.6635]], "relaxed_in": "r²SCAN", "starting_structure": "a guess, made by putting other elements into a known structure and scaling its cell"}, "ground_state": {"method": "r²SCAN", "program": "our DFT code", "energy_above_hull_meV_per_atom": 118, "magnetic_order": "none"}, "notes_on_the_results": {"notes": ["Within 1.5 eV of the Fermi level the density of states, per eV and atom and averaged over about 0.1 eV, is highest (0.85) at the lower end of that range. Within 1.5 eV of the Fermi level it is lowest (0.26) at −0.60 eV.", "The remaining notes are on the crystal's structure and ground state.", "The crystal's relaxation moved far from the starting structure."]}, "run_times": {"this_property": ["Our DFT code, r²SCAN single point with density of states (5 atoms, 9×9×9 k-mesh, 17×17×17 k-mesh for the density of states): 87 s on 4 vCPUs (AMD EPYC)."]}}